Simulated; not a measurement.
{"formula": "Lu(CO3)(OH)", "space_group": "P2_12_12_1", "property": "Bader charges", "method": {"name": "r²SCAN, with Bader's analysis of the density", "program": "our DFT code", "known_error": "In our tests on over 100 crystals, our DFT code's and VASP's mean charges of an element differed by 0.01 e in the median, and by about 0.3 e at most, in perchlorates, where our DFT code's match a calculation with all the electrons."}, "notes": ["A Bader charge is not an oxidation state: in a salt it's usually smaller, and in an alloy it also counts how the atoms share the space.", "Our own script averages the atoms' charges, and gives any maximum of the density on a bond between two like atoms of a non-metal or metalloid to those atoms.", "The remaining notes are on the crystal's structure and ground state.", "The gap in r²SCAN is typically 20 to 30% too narrow, by our tests."], "structure": {"cell": {"a": 4.71, "b": 6.871, "c": 8.584}, "sites": [["Lu", "4a", 0.0263, 0.1275, 0.3332], ["H", "4a", 0.1233, 0.2627, 0.0384], ["C", "4a", 0.0118, 0.045, 0.6627], ["O", "4a", 0.0017, 0.8071, 0.3794], ["O", "4a", 0.0395, 0.4398, 0.7184], ["O", "4a", 0.1857, 0.6199, 0.921], ["O", "4a", 0.229, 0.9298, 0.1213]], "relaxed_in": "r²SCAN", "starting_structure": "a guess, made by putting other elements into another crystal's structure, and relaxing or resizing it with learned potentials"}, "values": {"mean_charges_e": {"Lu": 2.3, "H": 0.59, "C": 2.38, "O": -1.32}, "mean_basin_volumes_Å3": {"Lu": 11.6, "H": 2.4, "C": 2.8, "O": 13.2}}, "ground_state": {"method": "r²SCAN", "program": "our DFT code", "energy_above_hull_meV_per_atom": 0, "magnetic_order": "none"}, "run_times": {"this_property": ["Our DFT code, r²SCAN single point with Bader charges (28 atoms, 144 k-points): 17 s on 16 vCPUs (Intel Xeon)."]}}